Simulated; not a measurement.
{"formula": "ScSn", "space_group": "Pnma", "property": "orbital make-up of the electronic states", "method": {"name": "r²SCAN, with Löwdin's projections of the states", "program": "our DFT code", "known_error": "In our tests on 61 crystals, our DFT code and VASP agreed within 0.05 eV on a centre and 1 point on a share nine times in ten, but another choice of orbitals often changes a share by 10 to 60% of itself, and typically moves a centre by 0.1 eV, or by 0.3 for an early metal's d and 0.7 for a metal's p."}, "notes": ["Our DFT code projects the states on free atoms' orbitals, made orthogonal by Löwdin's method, and our own script averages over energy, so counts and shares are approximate.", "A shell's centre is the mean energy of the middle 80% of its filled states, over all its element's atoms, and its marks are the means around their 10% and 90% points. Its count includes its share of the bonds, so a formally empty shell has one too.", "Energies are from the Fermi level, and states are counted down to −17 eV. A shell may have gaps between its marks, so its centre is a mean and needn't be a level. Weight in a distant band can pull a mark far out, and the centre too.", "Densities of states are of both spins, and are converged to about 5%, except beside narrow peaks and in dips. Those at the Fermi level are averaged over about 0.1 eV, so beside a steep edge they take in its tail.", "The rest of the states lies in shells that aren't named, such as most elements' outer s, or in no orbital, as between the atoms. Most metals' empty p shells aren't projected on, so their neighbours' counts and shares take in part of that weight.", "The d shell of Sc is wide enough to take in part of the neighbours' states, so its weight in the filled states and at the Fermi level can be too high.", "These states are calculated without spin–orbit coupling, which would split Sn 5p."], "values": {"filled_shells": {"Sc 3d": {"electrons_per_atom": 1.9, "centre_eV": -1.55, "lower_mark_eV": -5.2, "upper_mark_eV": -0.3}, "Sn 5s": {"electrons_per_atom": 1.4, "centre_eV": -7.83, "lower_mark_eV": -9.9, "upper_mark_eV": -4.5}, "Sn 5p": {"electrons_per_atom": 3.1, "centre_eV": -2.76, "lower_mark_eV": -6.0, "upper_mark_eV": -0.9}}, "states_at_the_fermi_level_per_eV_per_atom": 0.5, "mean_states_per_eV_per_atom_in_ranges_from_the_fermi_level": {"−1.5 to 0 eV": 0.57, "−0.3 to 0 eV": 0.51, "0 to 0.3 eV": 0.6, "0 to 1.5 eV": 0.65}, "shares_at_the_fermi_level_percent": {"Sc 3d": 74, "Sn 5p": 20, "Sn 5s": 1, "the rest": 5}, "states_at_the_fermi_level_per_eV_per_atom_of_its_element": {"Sc 3d": 0.75, "Sn 5s": 0.01, "Sn 5p": 0.2}}, "structure": {"cell": {"a": 7.947, "b": 4.115, "c": 5.808}, "sites": [["Sc", "4c", 0.1835, 0.25, 0.1317], ["Sn", "4c", 0.0477, 0.25, 0.6668]], "relaxed_in": "r²SCAN", "starting_structure": "a guess, made by putting other elements into a known structure and scaling its cell"}, "ground_state": {"method": "r²SCAN", "program": "our DFT code", "energy_above_hull_meV_per_atom": 67, "magnetic_order": "none"}, "notes_on_the_results": {"notes": ["Within 1.5 eV of the Fermi level the density of states, per eV and atom and averaged over about 0.1 eV, is highest (1.27) at the upper end of that range. Within 1.5 eV of the Fermi level it is lowest (0.33) at +0.90 eV.", "The remaining notes are on the crystal's structure and ground state.", "The crystal lies 67 meV per atom above another structure of this formula, one built by analogy with a form of ScPb, in space group I4_1/amd."]}, "run_times": {"this_property": ["Our DFT code, r²SCAN single point with density of states (8 atoms, 270 k-points, 1,728-point k-mesh for the density of states): 38 s on 16 vCPUs (Intel Xeon)."]}}